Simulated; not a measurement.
{"formula": "ZrIr4Si2", "space_group": "Pnma", "property": "Bader charges", "method": {"name": "r²SCAN, with Bader's analysis of the density", "program": "our DFT code", "known_error": "In our tests on over 100 crystals, our DFT code's and VASP's mean charges of an element differed by 0.01 e in the median, and by about 0.3 e at most, in perchlorates, where our DFT code's match a calculation with all the electrons."}, "notes": ["Sites are numbered by element in the order of the structure's list, and are given only where an element's atoms differ by 0.05 e or more.", "A Bader charge is not an oxidation state: in a salt it's usually smaller, and in an alloy it also counts how the atoms share the space.", "Our own script averages the atoms' charges, and gives any maximum of the density on a bond between two like atoms of a non-metal or metalloid to those atoms.", "Electrons between the atoms, as in an electride, count as an atom's unless the density has a maximum there.", "The values leave out spin–orbit coupling."], "values": {"mean_charges_e": {"Zr": 1.86, "Ir": -1.15, "Si": 1.37}, "charges_of_unlike_sites_e": {"Ir1": -1.05, "Ir2": -1.16, "Ir3": -1.09, "Ir4": -1.29, "Si1": 1.48, "Si2": 1.26}, "mean_basin_volumes_Å3": {"Zr": 11.9, "Ir": 18.4, "Si": 8.1}}, "structure": {"cell": {"a": 11.515, "b": 4.01, "c": 8.816}, "sites": [["Zr", "4c", 0.1751, 0.25, 0.1432], ["Ir", "4c", 0.1644, 0.25, 0.4914], ["Ir", "4c", 0.2266, 0.25, 0.8035], ["Ir", "4c", 0.443, 0.25, 0.1688], ["Ir", "4c", 0.5001, 0.25, 0.6127], ["Si", "4c", 0.3632, 0.25, 0.4157], ["Si", "4c", 0.4316, 0.25, 0.8771]], "relaxed_in": "r²SCAN", "starting_structure": "a guess, made by putting other elements into another crystal's structure, and relaxing or resizing it with learned potentials"}, "ground_state": {"method": "r²SCAN", "program": "our DFT code", "energy_above_hull_meV_per_atom": 22, "magnetic_order": "none"}, "run_times": {"this_property": ["Our DFT code, r²SCAN single point with Bader charges (28 atoms, 216 k-points): 94 s on 16 vCPUs (Intel Xeon)."]}}